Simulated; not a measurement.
{"formula": "NbBeBi", "space_group": "Cmcm", "property": "plasma frequency and Fermi velocity", "method": {"name": "r²SCAN+rVV10", "program": "The DFT code and BoltzTraP2 26.3.1", "known_error": "In our tests on 28 metals, its plasma frequencies missed the measured ones by 13% in the median and were mostly too high, most of all in the magnets Fe and FeSn, at 1.7 and 2.6 times the measured."}, "notes": ["BoltzTraP2 interpolated the bands from 763 irreducible k-points. The sums over the Fermi surface are at 300 K, without spin–orbit coupling. The plasma frequency is Drude's, unscreened. All electrons are taken to have one mean free path λ, which isn't calculated. Correlations that make electrons heavier are left out."], "values": {"plasma_frequency_eV": 3.84, "rms_fermi_velocity_1e5_m_per_s": 5.69, "resistivity_times_mean_free_path_1e-16_ohm_m2": 19.7, "lowest_plasma_frequency_eV": 1.98, "highest_plasma_frequency_eV": 4.58, "resistivity_times_mean_free_path_along_best_axis_1e-16_ohm_m2": 14.1, "resistivity_times_mean_free_path_along_worst_axis_1e-16_ohm_m2": 67.9}, "structure": {"cell": {"a": 3.501, "b": 19.097, "c": 3.496}, "sites": [["Nb", "4c", 0, 0.0624, 0.25], ["Be", "4c", 0, 0.469, 0.25], ["Bi", "4c", 0, 0.3356, 0.25]], "relaxed_in": "r²SCAN+rVV10", "starting_structure": "a guess, made by putting other elements into another crystal's structure, and relaxing or resizing it with learned potentials"}, "ground_state": {"method": "r²SCAN+rVV10", "program": "dft", "energy_above_hull_meV_per_atom": 8, "magnetic_order": "none"}, "notes_on_the_results": {"notes": ["The plasma frequency is 4.58 eV along a, 4.40 along c and 1.98 along b, with a root mean square of 3.84. On their own k-mesh, these sums have 0.34 states per eV and atom at the Fermi level.", "The resistivity times λ is 14.1 × 10⁻¹⁶ Ω m² along a, 15.0 along c and 67.9 along b, with a harmonic mean of 19.7."]}, "run_times": {"this_property": ["r²SCAN+rVV10 single point with band energies (6 atoms, 384 k-points, bands at 128 k-points): 32 s on 4 vCPUs (Intel Xeon).", "r²SCAN+rVV10 single point with band energies, 4 runs (6 atoms, 384 k-points): from 8 s (bands at 318 k-points) to 16 s (bands at 320 k-points) on 16 vCPUs (Intel Xeon), summing to 51 s.", "BoltzTraP2, band interpolation and Boltzmann transport, 3 runs (6 atoms, 5 bands): from 8 s (128 irreducible k-points) to 10 s (763 irreducible k-points) on 4 vCPUs (Intel Xeon), summing to 27 s.", "Together these used 18 vCPU-minutes."]}}